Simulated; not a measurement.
{"property": "nucleation of a metal on a surface: a small cluster, flat against heaped", "metal": "Mg", "atoms": 2, "substrate": "Cu(100)", "series": ["Mg clusters on Cu(100), by the number of atoms", "Clusters of 2 atoms on Cu(100), by the metal", "Clusters of 2 Mg atoms, by the substrate"], "slab": "The slab was cut from the bulk crystal, and its lowest 32 atoms are held. Its cell has 80 atoms.", "method": "Plane-wave PAW DFT, with a dipole correction, a 3×3 k-mesh and 0.15 eV of Gaussian smearing, from which the energies are extrapolated to none. r²SCAN+rVV10 (cutoff 450 eV) chose the structures. RPBE (420 eV) and PBEsol (420 eV) relaxed those again wherever they give a value, with no wider search. Each of these has its own lattice constant. In the DFT code each final energy had a search for lower electronic states with collinear spins, which doesn't try every magnetic order. There is no spin–orbit, zero-point or thermal term, and no vibrations were calculated. The free atom is in each method's lowest state, which needn't be the real atom's.", "search": "The learned potentials PET-MAD-S v1.6.0 and PET-OMat-S v1.0.0 (with D3) relaxed 200 random, grown and altered starts, and any that split or came within 4.3 Å of its periodic image was dropped. r²SCAN+rVV10 at 450 eV on a 2×2 k-mesh shifted off Γ began to relax 5 of their low structures, and went on with 3, of which 3 had the full settings. A potential also chose some of the relaxations' steps, but every structure here ends on DFT's own forces (at most 0.06 eV/Å, or 0.08 in the other relaxed methods).", "definitions": "A cluster is heaped if an atom sits on top of others, or stands over 1.2 Å above one and clearly further from the slab, so an upright one counts. Any other is called flat, and can be tilted, puckered or even three-dimensional. Either may be a saddle. One under which a bond of the slab has parted counts apart, as reacted. Reactions, alloying and defects weren't searched for. But for their difference, the energies are of the lower of flat and heaped, and a positive binding is a gain.", "known_errors": "This method missed our own marks against measurements. In r²SCAN+rVV10, dimers' binding on metals had a median error of 47% (0.09 eV; always guessing the measured median gives 34%), too strong in 6 of 14, with the right sign in 10 of 11 changes over 0.1 eV. Lone atoms' binding, nearly all on metals, had a median error of 26% (0.53 eV; always guessing the measured median gives 15%), too strong in 21 of 26, with the right sign in 48 of 62 changes over 0.1 eV. Whether the flat cluster of six is the lower gave the observed wetting in 50 of 59 pairs, and wrongly said 'wets' in 9 and 'does not wet' in 0, while guessing that metals alone are wetted gets 50. No nitride, silica or passivated face was among these. A search of twice the effort from another seed, on 25 random pairs of this sort, ended over 0.1 eV lower for 8 of 129 structures and as much higher for 1 (by at most 1.2 eV, or 11% of that one's binding against free atoms). It found 6 forms that the first hadn't, and missed 3. With a denser mesh (and a metal one layer thicker) or a wider sheet, the binding per atom of 12 clusters of four against free atoms moved by at most 0.09 eV (2%). Heaped less flat moved by at most 0.11 eV (10% of its mean size), but for one case whose new search missed the lowest heap, by 2.0 eV.", "energies_eV": {"binding per atom, against lone adatoms": {"r²SCAN+rVV10": 0.06, "RPBE": 0.07, "PBEsol": 0.05}, "binding of the last atom, against a lone adatom": {"r²SCAN+rVV10": 0.13, "RPBE": 0.15, "PBEsol": 0.11}, "energy per atom over the bulk metal": {"r²SCAN+rVV10": -0.29, "RPBE": -0.08, "PBEsol": -0.31}, "binding per atom, against free atoms": {"r²SCAN+rVV10": 2.11, "RPBE": 1.41, "PBEsol": 2.03}}, "agreement_on_the_sign": {"binding per atom, against lone adatoms": "all 3 methods agree"}, "forms_not_found": {"heaped": "Of the heaped structures that r²SCAN+rVV10 followed, 1 became flat."}, "structures_in_r²SCAN+rVV10": {"surface_cell_ang": [[10.07, 0.0], [0.0, 10.07]], "flat": {"shape": "a line", "raised_atoms": 0, "distances_between_neighbours_ang": [3.42], "each_atom's_nearest_in_the_slab_ang": ["Cu 2.55, Cu 2.63, Cu 2.63, Cu 2.65", "Cu 2.55, Cu 2.63, Cu 2.63, Cu 2.65"], "heights_over_the_clean_slab's_highest_atom_but_H_ang": [1.93, 1.93], "largest_move_of_a_slab_atom_but_H_ang": 0.03, "bader_charge_e": 2.19, "atoms'_Hirshfeld_moments_muB": [0.0, 0.0], "moment_of_the_cell_muB": 0.0, "work_function_eV": 3.69, "binding_within_the_cluster_lifted_off_and_frozen_eV": 0.13, "binding_of_that_frozen_cluster_to_the_slab_eV": 4.08, "distance_to_its_periodic_image_ang": 8.0, "atoms_from_its_middle_ang": ["Mg -1.21 -1.21 0.00", "Mg 1.21 1.21 0.00"], "nearest_slab_atoms_ang": ["Cu 0.00 0.00 -1.90", "Cu 0.01 -2.53 -1.91", "Cu 2.53 -0.01 -1.91", "Cu -0.01 2.53 -1.91", "Cu -2.53 0.01 -1.91", "Cu -2.52 -2.52 -1.89", "Cu 2.52 2.52 -1.89"]}}, "lone_adatom": {"binding_against_the_free_atom_eV": {"r²SCAN+rVV10": 2.04, "RPBE": 1.34, "PBEsol": 1.97}, "in_r²SCAN+rVV10": {"each_atom's_nearest_in_the_slab_ang": ["Cu 2.61, Cu 2.61, Cu 2.62, Cu 2.62"], "heights_over_the_clean_slab's_highest_atom_but_H_ang": [1.93], "largest_move_of_a_slab_atom_but_H_ang": 0.04, "bader_charge_e": 1.09, "atoms'_Hirshfeld_moments_muB": [0.0], "moment_of_the_cell_muB": 0.0, "work_function_eV": 4.04}}, "free_atom's_unpaired_electrons": {"r²SCAN+rVV10": 0.0, "RPBE": 0.0, "PBEsol": 0.0}, "bulk_metal_cohesive_energy_eV": {"r²SCAN+rVV10": 1.82, "RPBE": 1.33, "PBEsol": 1.72}, "clean_slab_in_r²SCAN+rVV10": {"work_function_eV": 4.6}, "run_times": ["search for a cluster's structures on the learned potential PET-MAD-S v1.6.0, 2 runs (81 to 82 atoms): 117 to 525 s each on 8 vCPUs (Intel Xeon).", "search for a cluster's structures on the learned potential PET-OMat-S v1.0.0, 2 runs (81 to 82 atoms): 71 to 165 s each on 8 vCPUs (AMD EPYC).", "r²SCAN+rVV10 points of a first look at a cluster (first steps chosen on PET-MAD-S v1.6.0, corrected to them), in the DFT code, 3 runs (81 to 82 atoms): 16 to 21 s each on one H100.", "r²SCAN+rVV10 points of a first look at a cluster (first steps chosen on PET-OMat-S v1.0.0, corrected to them), in the DFT code, 4 runs (81 to 82 atoms): 16 to 22 s each on one H100.", "r²SCAN+rVV10 points that relax a cluster, with the search for lower states (first steps chosen on PET-MAD-S v1.6.0, corrected to them), in the DFT code, 3 runs (81 to 82 atoms): 39 to 44 s each on one H100.", "r²SCAN+rVV10 points that relax a cluster, with the search for lower states (first steps chosen on PET-OMat-S v1.0.0, corrected to them), in the DFT code, 2 runs (81 to 82 atoms): 52 to 91 s each on one H100.", "RPBE points that relax a cluster, with the search for lower states (first steps chosen on PET-MAD-S v1.6.0, corrected to them), in the DFT code (82 atoms): 29 s on one H100.", "PBEsol points that relax a cluster, with the search for lower states (first steps chosen on PET-MAD-S v1.6.0, corrected to them), in the DFT code (82 atoms): 25 s on one H100.", "r²SCAN+rVV10 single points of a cluster lifted off its slab, with the search for lower states, in the DFT code (2 atoms): 9 s on one H100.", "r²SCAN+rVV10 relaxation of a bulk metal in the DFT code, 2 runs (1 to 2 atoms): 8 to 15 s each on 8 vCPUs (AMD EPYC).", "r²SCAN+rVV10 relaxation of a clean slab (80 atoms): 418 s on 16 vCPUs (AMD EPYC).", "test of whether clusters break a slab's bonds, on the learned potential PET-MAD-S v1.6.0 (84 atoms): 113 s on 4 vCPUs (Intel Xeon).", "test of whether clusters break a slab's bonds, on the learned potential PET-OMat-S v1.0.0 (84 atoms): 54 s on 4 vCPUs (Intel Xeon).", "RPBE relaxation of a bulk metal in the DFT code, 2 runs (1 to 2 atoms): 6 to 7 s each on 8 vCPUs (AMD EPYC).", "RPBE relaxation of a clean slab, 2 runs (80 atoms): 22 to 231 s each on 16 vCPUs (AMD EPYC).", "RPBE points that relax a cluster, with the search for lower states (first steps chosen on PET-OMat-S v1.0.0, corrected to them), in the DFT code (81 atoms): 25 s on one H100.", "PBEsol relaxation of a bulk metal in the DFT code, 2 runs (1 to 2 atoms): 7 s each on 8 vCPUs (AMD EPYC).", "PBEsol relaxation of a clean slab, 2 runs (80 atoms): 21 to 212 s each on 16 vCPUs (AMD EPYC).", "PBEsol points that relax a cluster, with the search for lower states (first steps chosen on PET-OMat-S v1.0.0, corrected to them), in the DFT code (81 atoms): 24 s on one H100.", "r²SCAN+rVV10 single point of a clean slab, with the search for lower states, in the DFT code (80 atoms): 384 s on 16 vCPUs (AMD EPYC).", "r²SCAN+rVV10 states of a free atom in the DFT code (1 atoms): 36 s on 8 vCPUs (AMD EPYC).", "RPBE single point of a clean slab, with the search for lower states, in the DFT code (80 atoms): 235 s on 16 vCPUs (AMD EPYC).", "RPBE states of a free atom in the DFT code (1 atoms): 7 s on 8 vCPUs (AMD EPYC).", "PBEsol single point of a clean slab, with the search for lower states, in the DFT code (80 atoms): 212 s on 16 vCPUs (AMD EPYC).", "PBEsol states of a free atom in the DFT code (1 atoms): 6 s on 8 vCPUs (AMD EPYC)."]}